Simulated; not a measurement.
{"reaction": "Ti(N(CH3)2)3Cp + BH3 → TiH(N(CH3)2)2Cp + BH2N(CH3)2", "what": "Exchange of ligands in the gas: N(CH3)2 on Ti changes places with H on the B of BH3.", "abbreviations": {"Cp": "cyclopentadienyl, C5H5"}, "about": "One reaction of two uncharged molecules in the gas. The first is a precursor for atomic layer or chemical vapour deposition, a fragment of one or the product of its earlier exchanges, and the other a co-reactant, etchant, by-product or radical that it may meet. Such reactions run where doses overlap, and are only analogues of those on a surface. The reaction was listed by rule, so the same pair may react faster in another way, and its molecules may never have been made. Each is taken as a monomer, though some, such as BH3 and many of Al's, dimerise. Formulas show which atoms are joined, and no multiple bonds.", "method": {"program": "PySCF 2.15.1, in Gaussian basis sets with density fitting. Elements beyond Kr have scalar-relativistic core potentials, and lighter ones no relativity.", "search": "The learned potential OrbMol-v2 searched each molecule's shapes, conformers and spins. It sought the path from random guesses with the bonds half made, and by drawing the free molecules together, and followed each saddle down on both sides. Isomers of one complex are taken to interconvert freely.", "structures": "The lowest few forms of each molecule and the lowest path's saddles were relaxed in ωB97X-D3(BJ), in def2-TZVP with def2-SVP on C and H. So were that path's intermediates, and the reactants' complex and the deepest one where the potential binds them by over 34 kJ/mol, in one whole spin. That functional also gave the harmonic vibrations (by finite differences), the dipoles, the Mayer bond orders and the Hirshfeld charges, whose free atoms are spherical, spin-restricted Hartree–Fock ones.", "energies": "Single points on those structures in def2-TZVPD, with no counterpoise correction. ωB97M-V is the main method, and each molecule has the spin that is lowest in it. Open shells are unrestricted, and so is a singlet saddle, pair's complex or molecule with a partly filled d shell, where ωB97X-D3(BJ) finds that lower. Those states were tested for stability only in that functional, from which the others start. The d⁰ molecules of Cr, Ru and Os were tested too, unless a doubt says otherwise, but are taken as open shells only where all four functionals prefer that by 8 kJ/mol or more, since exact exchange favours it. Other singlet molecules are restricted and untested. r²SCAN has no exact exchange, and usually puts barriers too low. Spin–orbit coupling is left out, but for the levels of free O, OH and halogen atoms, which are from separate first-order PBE0 runs in our DFT code.", "thermal_terms": "Ideal gases at 1 bar, of rigid rotors with unscaled harmonic vibrations, each in one conformer. The entropy of modes under about 100 cm⁻¹ is damped by Grimme's formula. All the methods share these terms.", "rates": "Transition-state theory from the free reactants over each saddle, with Eckart's tunnelling. That is in series with their meeting, as hard spheres 5 Å across, and with the products' parting, by detailed balance with such a meeting (or for a single product, with its falling apart at kT/h). They're forward rates, in the limit of high pressure, with any complex in a steady state. An error of 10 kJ/mol changes one eightfold at 300 °C. The shared entropies' error can be tenfold too, and isn't in the spread."}, "known_errors": ["Against measurements on small molecules, ωB97M-V missed three of our five marks. Its reaction enthalpies are off by 7 kJ/mol on average (8%) in 27 cases with no transition metal, which passed, and by 20 (24%) in 14 with one, which missed. Its 16 rates of abstraction are off threefold on average, which passed. Its 12 other rates are off twentyfold, and their changes between like cases by 106%, which missed. The worst are its only two of transition metals: Ti(NMe2)4 with NH3 is ten million times too slow, for no known reason, and Fe(CO)4 with H2, which changes spin, 20,000 times too fast. Its 20 activation energies are off by 7 kJ/mol (42%), which missed. In that order CCSD(T), which lacks that Ti case, is off by 6%, 16%, elevenfold, eightfold and 21%. Four more cases have no calculated rate. Nearly all the rates are of silanes and germanes, and none is of Mo, W, Ru, Rh or Ir, nor of an exchange between centres, a silylation, an addition to an oxo or a transfer of O.", "In 47 random cases with a rate, most of them small, a separate search from other random starts gave one over ten times higher in 1 (2%), by 300,000 times, and over ten times lower in 2.", "DFT refines only the potential's lowest saddle for a stage, unless that fails. "], "molecules": {"Ti(N(CH3)2)3Cp": {"spin": "singlet", "reacting_bonds": ["Ti–N 1.91 Å, order 1.00"], "dipole_D": 0.39, "symmetry_number": 1}, "BH3": {"spin": "singlet", "reacting_bonds": ["B–H 1.20 Å, order 0.98"], "charges_e": ["B +0.18"], "dipole_D": 0.0, "symmetry_number": 6}, "TiH(N(CH3)2)2Cp": {"spin": "singlet", "reacting_bonds": ["Ti–H 1.71 Å, order 0.92"], "dipole_D": 1.6, "symmetry_number": 1}, "BH2N(CH3)2": {"spin": "singlet", "reacting_bonds": ["B–N 1.39 Å, order 1.45"], "charges_e": ["B +0.10"], "dipole_D": 2.03, "symmetry_number": 2}}, "reaction_enthalpy_at_298_K_kJ_mol": {"ωB97M-V": -99.2, "PW6B95-D3(BJ)": -97.5, "PBE0-D3(BJ)": -96.7, "r²SCAN-D4": -88.6, "range": "10.6 kJ/mol, 11% of their mean size", "signs": "agree"}, "of_which_zero_point_kJ_mol": 10.1, "reaction_entropy_at_298_K_J_mol_K": 12.8, "ωB97M-V_reaction_free_energy_at_1_bar_kJ_mol": {"100 °C": -104.6, "200 °C": -106.5, "300 °C": -108.3, "400 °C": -110.3}, "paths": [{"whole_spin": "singlet", "tries": 124, "path": "The lowest found. A lower one may exist.", "stages": [{"no_barrier": "On the potential the free reactants can fall together into an intermediate with both the old and the new bonds with no barrier. ωB97X-D3(BJ) single points at 20 places on that approach, from +6 to -181 kJ/mol over those molecules in their lowest spins, show none over 4 kJ/mol, though one between two of them wouldn't show, and that functional and basis tend to bind more than ωB97M-V does."}, {"saddle_between": "an intermediate with both the old and the new bonds and the products' complex, by descents on the potential, whose saddle is like this one", "imaginary_mode_cm-1": "98i", "enthalpy_over_the_free_reactants_at_298_K_kJ_mol": {"ωB97M-V": -93.0, "PW6B95-D3(BJ)": -105.2, "PBE0-D3(BJ)": -107.4, "r²SCAN-D4": -102.7, "range": "14.4 kJ/mol, 14% of their mean size", "signs": "agree"}, "of_which_zero_point_kJ_mol": 15.4, "entropy_at_298_K_J_mol_K": -177.7, "parting": ["Ti–N 3.23 Å, order 0.06", "B–H 1.47 Å, order 0.40"], "forming": ["Ti–H 1.76 Å, order 0.56", "B–N 1.46 Å, order 1.06"], "other_bonds_between_the_two": ["Ti–B 2.81 Å, order 0.25"], "charge_on_the_first_reactants_atoms_e": 0.25, "structure_Å": "Ti 0.00 0.00 0.00; C 2.08 1.78 0.48; H 1.80 1.86 -0.58; H 3.14 1.48 0.53; H 1.98 2.79 0.94; N 1.23 0.82 1.18; C 1.56 0.76 2.58; H 1.35 1.72 3.09; H 2.64 0.55 2.72; H 1.01 -0.03 3.10; C -1.53 1.22 -2.13; H -1.27 1.95 -2.93; H -2.61 1.31 -1.92; H -1.33 0.22 -2.54; N -0.72 1.47 -0.95; C -0.92 2.80 -0.42; H -1.99 2.99 -0.20; H -0.35 2.94 0.51; H -0.59 3.57 -1.15; C 2.23 -3.55 -0.46; H 3.20 -4.08 -0.56; H 1.61 -3.82 -1.33; H 1.74 -3.95 0.45; N 2.41 -2.12 -0.40; C 3.26 -1.71 0.69; H 3.47 -0.63 0.63; H 2.80 -1.90 1.68; H 4.23 -2.25 0.68; C -1.25 -0.62 1.86; H -1.21 -0.01 2.76; C -0.42 -1.73 1.56; H 0.41 -2.11 2.16; C -0.80 -2.23 0.29; H -0.33 -3.05 -0.25; C -1.88 -1.43 -0.18; H -2.37 -1.54 -1.15; C -2.16 -0.45 0.79; H -2.92 0.33 0.71; B 2.02 -1.24 -1.50; H 0.61 -0.84 -1.42; H 2.57 -0.16 -1.52; H 1.84 -1.77 -2.58"}], "lowest_complexes_found": [{"what": "the products' complex", "enthalpy_over_the_free_reactants_at_298_K_kJ_mol": {"ωB97M-V": -178.5, "PW6B95-D3(BJ)": -171.1, "PBE0-D3(BJ)": -173.6, "r²SCAN-D4": -154.7, "range": "23.8 kJ/mol, 14% of their mean size", "signs": "agree"}, "entropy_at_298_K_J_mol_K": -207.2, "parting": ["Ti–N 2.22 Å, order 0.45", "B–H 3.65 Å, order 0.00"], "forming": ["Ti–H 1.67 Å, order 0.91", "B–N 1.59 Å, order 0.74"], "other_bonds_between_the_two": ["N–B 1.58 Å, order 0.75"], "charge_on_the_first_reactants_atoms_e": 0.31}, {"what": "an intermediate with both the old and the new bonds", "enthalpy_over_the_free_reactants_at_298_K_kJ_mol": {"ωB97M-V": -162.9, "PW6B95-D3(BJ)": -173.1, "PBE0-D3(BJ)": -172.3, "r²SCAN-D4": -166.2, "range": "10.2 kJ/mol, 6% of their mean size", "signs": "agree"}, "entropy_at_298_K_J_mol_K": -199.4, "parting": ["Ti–N 2.13 Å, order 0.53", "B–H 1.27 Å, order 0.67"], "forming": ["Ti–H 1.95 Å, order 0.33", "B–N 1.55 Å, order 0.72"], "other_bonds_between_the_two": ["Ti–B 2.55 Å, order 0.20"], "charge_on_the_first_reactants_atoms_e": 0.28}]}], "rates": {"°C": [100, 200, 300, 400], "log10_rate_constant_cm3_per_molecule_and_s": {"ωB97M-V": [-9.2, -9.2, -9.1, -9.1], "PW6B95-D3(BJ)": [-9.2, -9.2, -9.1, -9.1], "PBE0-D3(BJ)": [-9.2, -9.2, -9.1, -9.1], "r²SCAN-D4": [-9.2, -9.2, -9.1, -9.1], "range": [0.0, 0.0, 0.0, 0.0]}, "ωB97M-V_log10_chance_per_collision": [0.0, 0.0, 0.0, 0.0], "ωB97M-V_limited_at_300_°C_by": "the reactants' meeting, so this is only a ceiling, and the need to line up can make the real rate far lower", "ωB97M-V_tunnelling_factor_at_the_highest_saddle": [1.0, 1.0, 1.0, 1.0]}, "doubts": ["Some of these results are doubtful; see the notes after them."], "notes_on_the_results": {"doubts": ["Its highest saddle lies below the free reactants in electronic energy, where transition-state theory overstates the rate."]}, "run_times": ["search over shapes, conformers and spins, with the learned potential OrbMol-v2, 2 runs (30 to 38 atoms): 185 to 296 s each on 16 vCPUs (AMD EPYC).", "ωB97X-D3(BJ) relaxations and vibrations, and single points in four functionals, in PySCF, 2 runs (30 to 38 atoms): 2,430 to 7,321 s each on 16 vCPUs (AMD EPYC).", "search over shapes, conformers and spins, with the learned potential OrbMol-v2, 2 runs (4 to 12 atoms): 12 to 28 s each on 4 vCPUs (AMD EPYC).", "ωB97X-D3(BJ) relaxations and vibrations, and single points in four functionals, in PySCF, 2 runs (4 to 12 atoms): 14 to 255 s each on 4 vCPUs (AMD EPYC).", "search for a reaction's path, with the learned potential OrbMol-v2 (42 atoms): 1,650 s on 16 vCPUs (Intel Xeon).", "ωB97X-D3(BJ) single points along a path, in PySCF (42 atoms): 796 s on 32 vCPUs (AMD EPYC).", "ωB97X-D3(BJ) saddle search and vibrations, and single points in four functionals, in PySCF (42 atoms): 9,789 s on 32 vCPUs (AMD EPYC).", "ωB97X-D3(BJ) relaxation of a complex, its vibrations, and single points in four functionals, in PySCF, 3 runs (42 atoms): 6,883 to 8,096 s each on 32 vCPUs (AMD EPYC, Intel Xeon)."]}